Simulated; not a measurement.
{"series": "Adsorption of compounds of Ta on β-Si₃N₄(0001) with 6.0 F and 6.0 NH per nm²", "what_changes": "the ligands", "about": "These values are gathered from the members' own records, and the series may have further members that aren't given here. A pair of members is compared in the methods that have both. The methods disagree on it if two put it in opposite orders, each by more than any stated margin, and it's otherwise too close to tell if one is within that margin. Signs are counted likewise. A percentage is null where the mean size is within the margin. Agreement between methods doesn't show that they're right.", "quantities": [{"quantity": "adsorption energy, in eV", "methods_and_checks": ["Plane-wave PAW DFT, with one adsorbate in a periodic slab's cell. A learned potential proposed the poses, r²SCAN+rVV10 relaxed the best, and the other functionals took its lowest structure, which they relaxed again on metals and left as it was elsewhere, so another form may be lower in them. Each value is for the lowest structure found in which the adsorbate stays whole, counted from the clean slab and the free adsorbate, and is negative for binding. A member that reacted in every start, or in effect in its lowest structure, is missing. Reactions weren't searched for and no barrier was calculated, so a member with no remark on a lower product may be only metastable too. Members can also differ in their cell, as each one's coverage shows, and unlike surfaces in their slab's thickness and in how fully they're ended."], "members": [{"member": "TaCl5", "note": "0.7 per nm²; Ta bonded to the surface's F at 2.39 Å, hydrogen-bonded; its class is unchecked against measurements", "r²SCAN+rVV10": -0.76, "rev-vdW-DF2": -0.56, "RPBE-D3": -0.54, "HSE06-D3": -0.85, "ωB97M-V": -0.83}, {"member": "Ta(NMe2)5", "note": "0.7 per nm²; no bond to the surface; its class is unchecked against measurements", "r²SCAN+rVV10": -0.74, "rev-vdW-DF2": -0.58, "RPBE-D3": -0.66, "HSE06-D3": -0.79, "ωB97M-V": -0.82}, {"member": "Ta(NtBu)(NEt2)3", "note": "0.7 per nm²; no bond to the surface; its class is unchecked against measurements", "r²SCAN+rVV10": -0.93, "rev-vdW-DF2": -0.75, "RPBE-D3": -0.87, "HSE06-D3": -1.0, "ωB97M-V": -1.02}], "agreement": {"margin": 0.05, "all methods": {"on_each_member's_sign": {"agree": 3, "disagree": 0}, "on_each_pair's_order": {"agree": 2, "disagree": 1}}, "rev-vdW-DF2 against r²SCAN+rVV10": {"on_each_member's_sign": {"agree": 3, "disagree": 0}, "on_each_pair's_order": {"agree": 2, "disagree": 0, "too_close_to_tell": 1}, "mean_difference": 0.18, "mean_absolute_difference_as_percent_of_the_mean_size": 22.2, "mean_absolute_difference_in_changes_between_members_as_percent_of_their_mean_size": 21.1}, "RPBE-D3 against r²SCAN+rVV10": {"on_each_member's_sign": {"agree": 3, "disagree": 0}, "on_each_pair's_order": {"agree": 2, "disagree": 0, "too_close_to_tell": 1}, "mean_difference": 0.12, "mean_absolute_difference_as_percent_of_the_mean_size": 14.8, "mean_absolute_difference_in_changes_between_members_as_percent_of_their_mean_size": 84.2}, "HSE06-D3 against r²SCAN+rVV10": {"on_each_member's_sign": {"agree": 3, "disagree": 0}, "on_each_pair's_order": {"agree": 2, "disagree": 0, "too_close_to_tell": 1}, "mean_difference": -0.07, "mean_absolute_difference_as_percent_of_the_mean_size": 8.6, "mean_absolute_difference_in_changes_between_members_as_percent_of_their_mean_size": 21.1}, "ωB97M-V against r²SCAN+rVV10": {"on_each_member's_sign": {"agree": 3, "disagree": 0}, "on_each_pair's_order": {"agree": 2, "disagree": 0, "too_close_to_tell": 1}, "mean_difference": -0.08, "mean_absolute_difference_as_percent_of_the_mean_size": 9.9, "mean_absolute_difference_in_changes_between_members_as_percent_of_their_mean_size": 10.5}}}]}